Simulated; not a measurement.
{"formula": "Fr2CuBrCl6", "space_group": "I4/mmm", "property": "band gap", "method": {"name": "HSE06, without phonons or spin–orbit coupling, but for the values that name the coupling", "program": "dft", "known_error": "In our tests on 80 compounds of Cu or Ag, HSE06 missed the measured gap by 0.35 eV on average, and was usually too narrow."}, "notes": ["The change that spin–orbit coupling makes to the gap is from HSE06 made self-consistent with it.", "Coordinates of k are in the reciprocal axes of the conventional cell.", "The remaining notes are on the crystal's structure and ground state.", "Nearly all the compounds of Fr from which the hull is built are copies of like elements' compounds, so a missing competing phase is likelier than usual."], "values": {"band_gap_eV": 1.42, "gap_type": "direct", "valence_top_at": "zone-boundary point k = (0.5, 0.5, 0.5)", "conduction_bottom_at": "zone-boundary point k = (0.5, 0.5, 0.5)", "least_direct_gap_eV": 1.42, "band_gap_with_spin_orbit_eV": 1.33, "least_direct_gap_with_spin_orbit_eV": 1.33}, "structure": {"cell": {"a": 7.545, "c": 10.549}, "sites": [["Fr", "4d", 0, 0.5, 0.25], ["Cu", "2a", 0, 0, 0], ["Br", "2b", 0, 0, 0.5], ["Cl", "4e", 0, 0, 0.2736], ["Cl", "8h", 0.205, 0.205, 0]], "relaxed_in": "r²SCAN+rVV10", "starting_structure": "a guess, made by putting other elements into another crystal's structure, with its cell estimated from like compounds, by learned potentials and a fit to DFT's volumes"}, "ground_state": {"method": "r²SCAN+rVV10", "program": "dft", "energy_above_hull_meV_per_atom": 0, "band_gap_eV": 0.77, "band_gap_with_spin_orbit_eV": 0.69, "magnetic_order": "none"}, "notes_on_the_results": {"notes": ["The conduction bands are as low at the zone-boundary point k = (0.5, 0.5, 0), to within 0.01 eV."]}, "run_times": {"this_property": ["HSE06 single point with band energies (10 atoms, 75 k-points, bands at 8 k-points): 44 s on 32 vCPUs (Intel Xeon).", "HSE06 single point with band energies (10 atoms, 16 k-points, bands at 2 k-points): 17 s on 16 vCPUs (Intel Xeon).", "HSE06+SOC single point with band energies (10 atoms, 16 k-points, bands at 2 k-points): 4.9 min on 32 vCPUs (Intel Xeon).", "Together these used 3.1 vCPU-hours."]}}